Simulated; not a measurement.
{"series": "Adsorption of compounds of Al on W(110), with half a layer of O in threefold hollows (2×1), beyond DFT", "what_changes": "the ligands", "about": "These values are gathered from the members' own records, and the series may have further members that aren't given here. A pair of members is compared in the methods that have both. The methods disagree on it if two put it in opposite orders, each by more than any stated margin, and it's otherwise too close to tell if one is within that margin. Signs are counted likewise. A percentage is null where the mean size is within the margin. Agreement between methods doesn't show that they're right.", "quantities": [{"quantity": "adsorption energy, in eV", "methods_and_checks": ["Plane-wave PAW DFT, with one adsorbate in a periodic slab's cell. A learned potential proposed the poses, r²SCAN+rVV10 relaxed the best, and the other functionals took its lowest structure, which they relaxed again on metals and left as it was elsewhere, so another form may be lower in them. Each value is for the lowest structure found in which the adsorbate stays whole, counted from the clean slab and the free adsorbate, and is negative for binding. A member that reacted in every start, or in effect in its lowest structure, is missing. Reactions weren't searched for and no barrier was calculated, so a member with no remark on a lower product may be only metastable too. Members can also differ in their cell, as each one's coverage shows, and unlike surfaces in their slab's thickness and in how fully they're ended. The methods beyond DFT are single points on r²SCAN+rVV10's structures. The RPA takes the whole slab and PBEsol's orbitals, and rSE adds renormalised single excitations. A CCSD(T)-corrected value is RPA+rSE's on the slab, or failing that r²SCAN+rVV10's, plus CCSD(T)'s difference from it on a capped cluster."], "members": [{"member": "AlCl3", "note": "0.9 per nm²; Al bonded to the surface's O at 1.80 Å; counted from the monomer, though its vapour can be largely dimers; the search also met a lower product of a reaction, at -2.56 eV in r²SCAN+rVV10; in r²SCAN+rVV10 its class is unchecked against measurements; in RPA its class is unchecked against measurements", "RPA": -1.71, "r²SCAN+rVV10": -1.95, "rev-vdW-DF2": -1.67, "vdW-DF2": -1.42}, {"member": "AlMe2Cl", "note": "0.9 per nm²; Al bonded to the surface's O at 1.84 Å; counted from the monomer, though its vapour can be largely dimers; the search also met a lower product of a reaction, at -2.40 eV in r²SCAN+rVV10; in r²SCAN+rVV10 its class is unchecked against measurements; in RPA its class is unchecked against measurements", "RPA": -1.67, "r²SCAN+rVV10": -1.91, "rev-vdW-DF2": -1.66, "vdW-DF2": -1.31}, {"member": "AlMe3", "note": "0.9 per nm²; C bonded to the surface's W at 2.30 Å; counted from the monomer, though its vapour can be largely dimers; the search also met a lower product of a reaction, at -2.45 eV in r²SCAN+rVV10; in r²SCAN+rVV10 its class is unchecked against measurements; its own record has a doubt; in RPA its class is unchecked against measurements", "RPA": -1.07, "r²SCAN+rVV10": -1.35}], "agreement": {"margin": 0.05, "all methods": {"on_each_member's_sign": {"agree": 3, "disagree": 0}, "on_each_pair's_order": {"agree": 2, "disagree": 0, "too_close_to_tell": 1}}, "r²SCAN+rVV10 against RPA": {"on_each_member's_sign": {"agree": 3, "disagree": 0}, "on_each_pair's_order": {"agree": 2, "disagree": 0, "too_close_to_tell": 1}, "mean_difference": -0.253, "mean_absolute_difference_as_percent_of_the_mean_size": 17.1, "mean_absolute_difference_in_changes_between_members_as_percent_of_their_mean_size": 6.3}, "rev-vdW-DF2 against RPA": {"on_each_member's_sign": {"agree": 2, "disagree": 0}, "on_each_pair's_order": {"agree": 0, "disagree": 0, "too_close_to_tell": 1}, "mean_difference": 0.025, "mean_absolute_difference_as_percent_of_the_mean_size": 1.5, "mean_absolute_difference_in_changes_between_members_as_percent_of_their_mean_size": null}, "vdW-DF2 against RPA": {"on_each_member's_sign": {"agree": 2, "disagree": 0}, "on_each_pair's_order": {"agree": 0, "disagree": 0, "too_close_to_tell": 1}, "mean_difference": 0.325, "mean_absolute_difference_as_percent_of_the_mean_size": 19.2, "mean_absolute_difference_in_changes_between_members_as_percent_of_their_mean_size": null}}}]}